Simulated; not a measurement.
{"series": "Reactions of SiH2Cl2 in the gas: abstraction at Si–Cl", "what_changes": "the other molecule", "about": "These values are gathered from the members' own records, and the series may have further members that aren't given here. A pair of members is compared in the methods that have both. The methods disagree on it if two put it in opposite orders, each by more than any stated margin, and it's otherwise too close to tell if one is within that margin. Signs are counted likewise. A percentage is null where the mean size is within the margin. Agreement between methods doesn't show that they're right.", "quantities": [{"quantity": "the reaction's enthalpy at 298 K, in kJ/mol", "methods_and_checks": ["Single points in def2-TZVPD in PySCF, on ωB97X-D3(BJ) structures (or in a few cases ωB97X-V's) that the learned potential OrbMol-v2 proposed, with harmonic thermal terms. Each is one reaction of free molecules in the gas, which was listed by rule, and the pair may react faster in another way. Against measurements on small molecules, ωB97M-V missed three of our five marks. Its reaction enthalpies are off by 7 kJ/mol on average (8%) in 27 cases with no transition metal, which passed, and by 20 (24%) in 14 with one, which missed. Its 16 rates of abstraction are off threefold on average, which passed. Its 12 other rates are off twentyfold, and their changes between like cases by 106%, which missed. The worst are its only two of transition metals: Ti(NMe2)4 with NH3 is ten million times too slow, for no known reason, and Fe(CO)4 with H2, which changes spin, 20,000 times too fast. Its 20 activation energies are off by 7 kJ/mol (42%), which missed. In that order CCSD(T), which lacks that Ti case, is off by 6%, 16%, elevenfold, eightfold and 21%. Four more cases have no calculated rate. Nearly all the rates are of silanes and germanes, and none is of Mo, W, Ru, Rh or Ir, nor of an exchange between centres, a silylation, an addition to an oxo or a transfer of O."], "members": [{"member": "SiH2Cl2 + CH3 → SiH2Cl + CH3Cl", "ωB97M-V": 113.6, "PW6B95-D3(BJ)": 104.3, "PBE0-D3(BJ)": 102.4, "r²SCAN-D4": 115.8}, {"member": "SiH2Cl2 + GeH3 → SiH2Cl + GeH3Cl", "ωB97M-V": 60.5, "PW6B95-D3(BJ)": 50.0, "PBE0-D3(BJ)": 48.1, "r²SCAN-D4": 49.9}, {"member": "SiH2Cl2 + H → SiH2Cl + HCl", "note": "Its own record has doubts.", "ωB97M-V": 37.3, "PW6B95-D3(BJ)": 30.3, "PBE0-D3(BJ)": 30.3, "r²SCAN-D4": 24.8}, {"member": "SiH2Cl2 + SiCl3 → SiH2Cl + SiCl4", "ωB97M-V": 4.3, "PW6B95-D3(BJ)": 9.0, "PBE0-D3(BJ)": 6.8, "r²SCAN-D4": 7.7}, {"member": "SiH2Cl2 + SiH3 → SiH2Cl + SiH3Cl", "ωB97M-V": 6.9, "PW6B95-D3(BJ)": 4.4, "PBE0-D3(BJ)": 6.2, "r²SCAN-D4": 7.4}], "agreement": {"margin": 4.0, "all methods": {"on_each_member's_sign": {"agree": 5, "disagree": 0}, "on_each_pair's_order": {"agree": 9, "disagree": 0, "too_close_to_tell": 1}}, "PW6B95-D3(BJ) against ωB97M-V": {"on_each_member's_sign": {"agree": 5, "disagree": 0}, "on_each_pair's_order": {"agree": 9, "disagree": 0, "too_close_to_tell": 1}, "mean_difference": -4.92, "mean_absolute_difference_as_percent_of_the_mean_size": 15.3, "mean_absolute_difference_in_changes_between_members_as_percent_of_their_mean_size": 13.7}, "PBE0-D3(BJ) against ωB97M-V": {"on_each_member's_sign": {"agree": 5, "disagree": 0}, "on_each_pair's_order": {"agree": 9, "disagree": 0, "too_close_to_tell": 1}, "mean_difference": -5.76, "mean_absolute_difference_as_percent_of_the_mean_size": 15.2, "mean_absolute_difference_in_changes_between_members_as_percent_of_their_mean_size": 14.8}, "r²SCAN-D4 against ωB97M-V": {"on_each_member's_sign": {"agree": 5, "disagree": 0}, "on_each_pair's_order": {"agree": 9, "disagree": 0, "too_close_to_tell": 1}, "mean_difference": -3.4, "mean_absolute_difference_as_percent_of_the_mean_size": 13.1, "mean_absolute_difference_in_changes_between_members_as_percent_of_their_mean_size": 16.4}}}, {"quantity": "the enthalpy of the fastest path's highest saddle over the free reactants at 298 K, in kJ/mol", "methods_and_checks": ["Single points in def2-TZVPD in PySCF, on ωB97X-D3(BJ) structures (or in a few cases ωB97X-V's) that the learned potential OrbMol-v2 proposed, with harmonic thermal terms. Each is one reaction of free molecules in the gas, which was listed by rule, and the pair may react faster in another way. Against measurements on small molecules, ωB97M-V missed three of our five marks. Its reaction enthalpies are off by 7 kJ/mol on average (8%) in 27 cases with no transition metal, which passed, and by 20 (24%) in 14 with one, which missed. Its 16 rates of abstraction are off threefold on average, which passed. Its 12 other rates are off twentyfold, and their changes between like cases by 106%, which missed. The worst are its only two of transition metals: Ti(NMe2)4 with NH3 is ten million times too slow, for no known reason, and Fe(CO)4 with H2, which changes spin, 20,000 times too fast. Its 20 activation energies are off by 7 kJ/mol (42%), which missed. In that order CCSD(T), which lacks that Ti case, is off by 6%, 16%, elevenfold, eightfold and 21%. Four more cases have no calculated rate. Nearly all the rates are of silanes and germanes, and none is of Mo, W, Ru, Rh or Ir, nor of an exchange between centres, a silylation, an addition to an oxo or a transfer of O."], "members": [{"member": "SiH2Cl2 + CH3 → SiH2Cl + CH3Cl", "ωB97M-V": 141.5, "PW6B95-D3(BJ)": 123.0, "PBE0-D3(BJ)": 118.2, "r²SCAN-D4": 121.4}, {"member": "SiH2Cl2 + GeH3 → SiH2Cl + GeH3Cl", "ωB97M-V": 98.0, "PW6B95-D3(BJ)": 77.1, "PBE0-D3(BJ)": 73.2, "r²SCAN-D4": 76.5}, {"member": "SiH2Cl2 + SiCl3 → SiH2Cl + SiCl4", "ωB97M-V": 74.5, "PW6B95-D3(BJ)": 65.0, "PBE0-D3(BJ)": 58.6, "r²SCAN-D4": 55.7}, {"member": "SiH2Cl2 + SiH3 → SiH2Cl + SiH3Cl", "ωB97M-V": 72.5, "PW6B95-D3(BJ)": 56.5, "PBE0-D3(BJ)": 55.1, "r²SCAN-D4": 60.3}], "agreement": {"margin": 4.0, "all methods": {"on_each_member's_sign": {"agree": 4, "disagree": 0}, "on_each_pair's_order": {"agree": 5, "disagree": 1}}, "PW6B95-D3(BJ) against ωB97M-V": {"on_each_member's_sign": {"agree": 4, "disagree": 0}, "on_each_pair's_order": {"agree": 5, "disagree": 0, "too_close_to_tell": 1}, "mean_difference": -16.2, "mean_absolute_difference_as_percent_of_the_mean_size": 16.8, "mean_absolute_difference_in_changes_between_members_as_percent_of_their_mean_size": 15.9}, "PBE0-D3(BJ) against ωB97M-V": {"on_each_member's_sign": {"agree": 4, "disagree": 0}, "on_each_pair's_order": {"agree": 5, "disagree": 0, "too_close_to_tell": 1}, "mean_difference": -20.3, "mean_absolute_difference_as_percent_of_the_mean_size": 21.1, "mean_absolute_difference_in_changes_between_members_as_percent_of_their_mean_size": 14.1}, "r²SCAN-D4 against ωB97M-V": {"on_each_member's_sign": {"agree": 4, "disagree": 0}, "on_each_pair's_order": {"agree": 5, "disagree": 0, "too_close_to_tell": 1}, "mean_difference": -18.1, "mean_absolute_difference_as_percent_of_the_mean_size": 18.8, "mean_absolute_difference_in_changes_between_members_as_percent_of_their_mean_size": 12.7}}}]}